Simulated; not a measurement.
{"formula": "Fr3H2F", "space_group": "Immm", "property": "Bader charges", "method": {"name": "r²SCAN+rVV10, with Bader's analysis of the density", "program": "our DFT code", "known_error": "In our tests on over 100 crystals, our DFT code's and VASP's mean charges of an element differed by 0.01 e in the median, and by about 0.3 e at most, in perchlorates, where our DFT code's match a calculation with all the electrons."}, "notes": ["A Bader charge is not an oxidation state: in a salt it's usually smaller, and in an alloy it also counts how the atoms share the space.", "Our own script averages the atoms' charges, and gives any maximum of the density on a bond between two like atoms of a non-metal or metalloid to those atoms.", "The values leave out spin–orbit coupling.", "The remaining notes are on the crystal's structure and ground state.", "Nearly all the compounds of Fr from which the hull is built are copies of like elements' compounds, so a missing competing phase is likelier than usual.", "The gap in r²SCAN+rVV10 is typically 20 to 30% too narrow, by our tests."], "values": {"mean_charges_e": {"Fr": 0.8, "H": -0.75, "F": -0.9}, "mean_basin_volumes_Å3": {"Fr": 43.7, "H": 18.1, "F": 18.2}}, "structure": {"cell": {"a": 4.415, "b": 6.27, "c": 13.389}, "sites": [["Fr", "2a", 0, 0, 0], ["Fr", "4i", 0, 0, 0.3416], ["H", "4j", 0.5, 0, 0.1683], ["F", "2d", 0.5, 0, 0.5]], "relaxed_in": "r²SCAN+rVV10", "starting_structure": "a guess, made by putting other elements into another crystal's structure, with its cell estimated from like compounds, by learned potentials and a fit to DFT's volumes"}, "ground_state": {"method": "r²SCAN+rVV10", "program": "our DFT code", "energy_above_hull_meV_per_atom": 3, "magnetic_order": "none"}, "run_times": {"this_property": ["Our DFT code, r²SCAN+rVV10 single point with Bader charges (6 atoms, 192 k-points): 37 s on 4 vCPUs (Intel Xeon)."]}}